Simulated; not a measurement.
{"formula": "Sr3P2S8", "space_group": "R-3c", "property": "dielectric response", "method": {"name": "r²SCAN perturbation theory for the field, and r²SCAN+rVV10 finite displacements for the vibrations, at 0 K", "program": "dft", "known_error": "In our tests against measurements, in r²SCAN, electronic permittivities of main-group and closed-shell compounds were typically 4% too high (65 crystals), and static ones under 20 were 4% off (85, mostly measured at room temperature)."}, "notes": ["The indices and the reflectance, at normal incidence, hold well below the gap and above the vibrations, and the polarisability is by Clausius and Mossotti's relation. A single permittivity is a mean over directions, and the single index and the reflectance follow from the mean electronic permittivity. The principal indices are listed lowest first, and the birefringence is their spread.", "Tensors have x along a and y in the plane of a and b, and a Born tensor is that of the atom at its site's listed position, with a row for each direction of the field. An element's sites are numbered in the structure's order.", "The listed frequencies are harmonic, at Γ and transverse, with each degenerate set given once. Stability away from Γ wasn't calculated.", "The remaining notes are on the crystal's structure and ground state.", "The gap in r²SCAN+rVV10 is typically 20 to 30% too narrow, by our tests."], "structure": {"cell": {"a": 9.213, "c": 27.458}, "sites": [["Sr", "18e", 0.3184, 0, 0.25], ["P", "12c", 0, 0, 0.1588], ["S", "12c", 0, 0, 0.0833], ["S", "36f", 0.0357, 0.2253, 0.683]], "relaxed_in": "r²SCAN+rVV10", "starting_structure": "a guess, made by putting other elements into another crystal's structure, and relaxing or resizing it with learned potentials"}, "values": {"static_permittivity": 8.01, "electronic_permittivity": 4.01, "ionic_permittivity": 4.0, "refractive_index": 2.0, "principal_refractive_indices": [1.992, 2.006, 2.006], "birefringence": 0.014, "reflectance_below_the_gap": 0.111, "electronic_polarisability_Å3_per_formula_unit": 40.2, "static_permittivity_tensor": [[8.29, 0, 0], [0, 8.29, 0], [0, 0, 7.45]], "electronic_permittivity_tensor": [[4.03, 0, 0], [0, 4.03, 0], [0, 0, 3.97]], "born_charges_e": [{"site": "Sr", "mean": 2.38, "tensor": [[2.56, 0, 0], [0, 1.99, -0.63], [0, -0.53, 2.6]]}, {"site": "P", "mean": 2.36, "tensor": [[2.37, 0.02, 0], [-0.02, 2.37, 0], [0, 0, 2.35]]}, {"site": "S1", "mean": -1.53, "tensor": [[-1.28, 0.02, 0], [-0.02, -1.28, 0], [0, 0, -2.01]]}, {"site": "S2", "mean": -1.47, "tensor": [[-1.24, 0.22, -0.02], [0.22, -1.76, -0.21], [-0.02, -0.26, -1.41]]}], "infrared_active_frequencies_cm-1": [47, 75, 82, 106, 122, 133, 150, 154, 186, 221, 235, 280, 284, 284, 412, 535, 552, 564], "permittivity_that_each_adds": [0.53, 0.14, 0.25, 0.98, 0.65, 0.34, 0.38, 0.03, 0.14, 0.0, 0.0, 0.0, 0.1, 0.12, 0.0, 0.13, 0.0, 0.21], "other_optical_frequencies_cm-1": [63, 65, 74, 82, 86, 88, 105, 110, 117, 122, 126, 143, 150, 170, 172, 206, 211, 234, 238, 284, 291, 293, 293, 294, 411, 413, 413, 534, 542, 551, 551, 567], "highest_polar_longitudinal_frequency_cm-1": 587}, "ground_state": {"method": "r²SCAN+rVV10", "program": "dft", "energy_above_hull_meV_per_atom": 0, "magnetic_order": "none"}, "notes_on_the_results": {"notes": ["Of the 4.00 that the ions add to the mean permittivity, 0.98 comes from the vibration at 106 cm⁻¹ (kinetic energy 51% Sr and 44% S), 0.65 from that at 122 cm⁻¹ (76% Sr and 22% S) and 0.53 from that at 47 cm⁻¹ (46% S, 43% Sr and 12% P). The polar vibrations' mean frequency, weighted by what each adds and taken over inverse squares, is 92 cm⁻¹.", "The lowest optical vibration's kinetic energy is 46% S, 43% Sr and 12% P, and the highest one's 64% P and 36% S.", "The structure's symmetry forbids piezoelectricity.", "The remaining notes are on the crystal's structure and ground state.", "An estimate puts this formula's other structure higher. It rests on a stored DFT result in the DFT code's r²SCAN, shifted by a fit to the scale of the DFT code's r²SCAN+rVV10. Only the shift depends on a structure that a learned potential relaxed."]}, "run_times": {"this_property": ["r²SCAN+rVV10 finite-difference Γ-point phonons with their ground state (26 atoms, 16 k-points): 86 s on 16 vCPUs (AMD EPYC).", "r²SCAN DFPT permittivity and Born charges with their ground state (26 atoms, 16 k-points, further k-points of its own for the field's response): 20 s on 16 vCPUs (AMD EPYC).", "Together these used 28 vCPU-minutes."]}}